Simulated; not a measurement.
{"formula": "SrPd(IO3)4", "space_group": "P1", "property": "orbital make-up of the electronic states", "method": {"name": "r²SCAN, with Löwdin's projections of the states", "program": "our DFT code", "known_error": "In our tests on 61 crystals, our DFT code and VASP agreed within 0.05 eV on a centre and 1 point on a share nine times in ten, but another choice of orbitals often changes a share by 10 to 60% of itself, and typically moves a centre by 0.1 eV, or by 0.3 for an early metal's d and 0.7 for a metal's p."}, "notes": ["Our DFT code projects the states on free atoms' orbitals, made orthogonal by Löwdin's method, and our own script averages over energy, so counts and shares are approximate.", "A shell's centre is the mean energy of the middle 80% of its filled states, over all its element's atoms, and its marks are the means around their 10% and 90% points. Its count includes its share of the bonds, so a formally empty shell has one too.", "What a shell has below the lowest energy that is counted, as in the 2s bands of N, O and F, is left out, so its count can be short.", "Energies are from the valence-band top, and states are counted down to −12 eV. A shell may have gaps between its marks, so its centre is a mean and needn't be a level. Weight in a distant band can pull a mark far out, and the centre too.", "The shares of the highest filled and the lowest empty state are means over any states that are degenerate with them. Those within 0.3 eV can differ, since a flatter band nearby can outweigh that state.", "The rest of the states lies in shells that aren't named, such as most elements' outer s, or in no orbital, as between the atoms. Most metals' empty p shells aren't projected on, so their neighbours' counts and shares take in part of that weight.", "The empty d shell of Sr is projected on for the shares, and not for the counts.", "The d shell of Sr is wide enough to take in part of the neighbours' states, so its weight in the filled states can be too high.", "These states are calculated without spin–orbit coupling, which would split I 5p.", "The remaining notes are on the crystal's structure and ground state.", "In our tests on compounds of Rh, Ir, Pd, Pt or Au with oxygen or a halogen, the gap in r²SCAN was typically 30 to 50% narrower than HSE06's, which may itself be too wide."], "structure": {"cell": {"a": 5.676, "b": 7.2, "c": 8.17, "alpha": 105.43, "beta": 96.25, "gamma": 111.8}, "sites": [["Sr", "1a", -0.0041, -0.001, 0.0035], ["Pd", "1a", 0.2152, 0.0032, 0.4552], ["I", "1a", 0.3065, 0.6377, 0.1632], ["I", "1a", 0.3077, 0.7065, 0.6874], ["I", "1a", 0.611, 0.347, 0.8366], ["I", "1a", 0.6881, 0.3066, 0.3232], ["O", "1a", 0.0256, 0.3821, 0.0755], ["O", "1a", 0.084, 0.7982, 0.5843], ["O", "1a", 0.0944, 0.7789, 0.2206], ["O", "1a", 0.1745, 0.7215, 0.8805], ["O", "1a", 0.2967, 0.237, 0.6775], ["O", "1a", 0.3334, 0.2037, 0.3197], ["O", "1a", 0.4268, 0.6378, 0.3763], ["O", "1a", 0.4616, 0.2863, 0.0137], ["O", "1a", 0.5993, 0.9545, 0.7715], ["O", "1a", 0.6361, 0.6162, 0.8901], ["O", "1a", 0.703, 0.0572, 0.2176], ["O", "1a", 0.8185, 0.3479, 0.5482]], "relaxed_in": "r²SCAN", "starting_structure": "a guess, made by putting other elements into another crystal's structure, and relaxing or resizing it with learned potentials"}, "values": {"filled_shells": {"Pd 4d": {"electrons_per_atom": 8.5, "centre_eV": -1.24, "lower_mark_eV": -5.0, "upper_mark_eV": -0.1}, "I 5p": {"electrons_per_atom": 2.2, "centre_eV": -5.73, "lower_mark_eV": -7.3, "upper_mark_eV": -2.6}, "O 2p": {"electrons_per_atom": 4.9, "centre_eV": -3.11, "lower_mark_eV": -6.3, "upper_mark_eV": -1.3}}, "shares_within_0.3_eV_of_the_valence_band_top_percent": {"Pd 4d": 64, "O 2p": 29, "I 5p": 1, "the rest": 6}, "shares_within_0.3_eV_of_the_conduction_band_bottom_percent": {"Pd 4d": 42, "O 2p": 31, "I 5p": 15, "the rest": 11}, "shares_of_the_highest_filled_state_percent": {"Pd 4d": 57, "O 2p": 37, "I 5p": 1, "the rest": 5}, "shares_of_the_lowest_empty_state_percent": {"Pd 4d": 40, "O 2p": 30, "I 5p": 17, "the rest": 12}}, "ground_state": {"method": "r²SCAN", "program": "our DFT code", "energy_above_hull_meV_per_atom": 0, "magnetic_order": "none"}, "run_times": {"this_property": ["Our DFT code, r²SCAN single point with density of states, 2 runs (18 atoms, 80 k-points, 792-point k-mesh for the density of states): 2.4 to 2.7 min each on 16 vCPUs (Intel Xeon).", "Of these, the runs added for the analysis of the shells (methods run: r²SCAN) used 39 vCPU-minutes.", "Of these, the runs added for the analysis of the band edges (methods run: r²SCAN) used 43 vCPU-minutes.", "A calculation may also rest on runs that weren't added for it."]}}